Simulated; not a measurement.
{"title": "Diffusion of Zn through ordered Ti₂CN, as an interstitial", "series": ["Guests in ordered Ti₂CN, between the sites", "Zn in conducting nitrides, between the sites"], "method": "Plane-wave PAW DFT in our DFT code, in a neutral periodic cell of the ideal crystal, of fixed size, at 0 K, with no zero-point energy or spin–orbit coupling. The learned potential PET-OMat-S 1.0 proposed starting structures, and gives none of the values. r²SCAN relaxed them with quicker settings: a 2×2×2 k-mesh, a smearing of 0.2 eV, coarser grids, larger cores for a host's late metals, and plane waves that fade out around 390 eV. r²SCAN's energies are single points at those structures, on a 6×6×6 mesh (interpolated from a coarser one) with that cutoff at 510 eV and a search for lower electronic and magnetic states, and are extrapolated from a smearing of 0.1 eV to none. PBEsol, RPBE and optB86b-vdW gave single points on the coarse mesh, with spin only where r²SCAN has moments and with those structures stretched to each one's own lattice, and take r²SCAN's correction for the mesh.", "search": "The potential found 13 forms and tried 49 paths between them. r²SCAN then made 15 relaxations, screened the saddles that could matter by single points, and made 3 climbing-image elastic bands, from bent starts. No saddle's vibrations were calculated. The search lets the guest push out a host atom that stays near, but adds no other defect to the ideal crystal. This is diffusion through the perfect lattice, while in a real film grain boundaries are often much faster.", "definitions": "The migration barrier is the highest saddle of the lowest path found on which the guest can travel without end, over the defect's lowest form. The highest saddle over the guest's own element is the solution energy plus the barrier. The guest comes from hexagonal close-packed Zn. The host's formation energy takes its carbon from diamond. A relaxation volume is by how much the defect would swell the crystal at a fixed shape (which the bulk modulus also assumes), and directions are on the conventional cell's three axes.", "known_errors": "Interstitials' barriers in compounds haven't been checked against measurements. In tests, a final mesh 1.6 times as dense moved 9 barriers by 0.01 eV on average (0.4% of their size, and 0.03 eV at most), and 21 vacancies' formation energies by 0.03 eV on average (1.4% of their size, and 0.13 eV at most). Cells of twice the size moved 14 barriers by 0.09 eV on average (3.0% of their size, and 0.39 eV at most), and 12 vacancies' formation energies by 0.07 eV on average (2.3% of their size, and 0.29 eV at most). VASP in our DFT code's place moved 7 barriers by 0.01 eV on average (0.3% of their size, and 0.02 eV at most), and 4 vacancies' formation energies by 0.01 eV on average (0.3% of their size, and 0.02 eV at most). The search can miss a lower path or form. Of 53 routes that a test searched again, twice as hard and with other potentials, 4 ended with a saddle or a resting form over 0.1 eV lower, and 2 with one that much higher, by up to 23% of the barrier. ", "host": {"name": "ordered Ti₂CN", "structure": "rock salt with C and N in the γ-LiFeO₂ order, as a model of the random alloy", "space_group": "I4_1/amd (141)", "r²SCAN lattice constants, Å": [4.272, 4.272, 8.582], "r²SCAN bulk modulus, GPa": 280, "supercell": "128 sites, at least 12.08 Å from their images", "formation energy, eV per atom": {"r²SCAN": -1.54, "PBEsol": -1.47, "RPBE": -1.24, "optB86b-vdW": -1.49}, "r²SCAN mean Bader charges, e": {"Ti": 1.83, "C": -1.9, "N": -1.76}}, "values": {"migration barrier, eV": {"r²SCAN": 1.47, "PBEsol": 1.48, "RPBE": 1.35, "optB86b-vdW": 1.41}, "solution energy, eV": {"r²SCAN": 8.02, "PBEsol": 7.98, "RPBE": 7.81, "optB86b-vdW": 7.97}, "highest saddle over the guest's own element, eV": {"r²SCAN": 9.49, "PBEsol": 9.46, "RPBE": 9.16, "optB86b-vdW": 9.38}, "directions": "That barrier is for travel along [1 0 0] or any equivalent.", "migration barrier in all three dimensions, eV": {"r²SCAN": 1.75, "PBEsol": 1.72, "RPBE": 1.6, "optB86b-vdW": 1.65}, "agreement": "r²SCAN, PBEsol, RPBE and optB86b-vdW put the migration barrier from 1.35 to 1.48 eV, a spread of 9% of r²SCAN's value."}, "rates": {"about": "Each is log₁₀ of a rate in s⁻¹, as ν exp(−E/kT) with that functional's energy. ν is 4.9 THz, the frequency in a sine-shaped well of the limiting hop's r²SCAN height, length and mass. That leaves out the entropy and the number of equivalent hops, which can add two or more decades, and an error of 0.1 eV is 0.75 decades at 400 °C.", "one interstitial's passages over the highest saddle": {"100 °C": {"r²SCAN": -7.2, "PBEsol": -7.4, "RPBE": -5.5, "optB86b-vdW": -6.4}, "400 °C": {"r²SCAN": 1.7, "PBEsol": 1.6, "RPBE": 2.6, "optB86b-vdW": 2.1}, "800 °C": {"r²SCAN": 5.8, "PBEsol": 5.7, "RPBE": 6.4, "optB86b-vdW": 6.1}}}, "the lowest form, in r²SCAN": {"form": "The guest lies off the sites, 1.82 Å from the nearest.", "guest's nearest atoms' distances, Å": {"N": [1.92, 1.92], "C": [1.94, 1.94], "Ti": [2.22, 2.22, 2.26, 2.26]}, "guest's Bader charge, e": 0.66, "guest's Bader volume, Å³": 7.8, "guest's moment, μB": 0.0, "relaxation volume, Å³": 19.3, "atoms around the guest (x y z from it, Å)": "N 1.12 -1.08 1.12; N -1.12 -1.08 -1.12; C 1.10 1.15 -1.11; C -1.10 1.15 1.11; Ti 1.33 -1.19 -1.31; Ti -1.34 -1.19 1.31; Ti -1.24 1.40 -1.26; Ti 1.24 1.41 1.26"}, "the highest saddle, in r²SCAN": {"on a hop in which": "the guest moves 2.14 Å", "guest's nearest atoms' distances, Å": {"N": [1.79], "C": [1.83], "Ti": [2.1, 2.21]}, "guest's Bader charge, e": 0.6, "guest's Bader volume, Å³": 8.7, "guest's moment, μB": 0.0, "relaxation volume, Å³": 20.4, "atoms around the guest (x y z from it, Å)": "N -1.52 0.00 0.94; C 0.94 0.00 -1.58; Ti 1.54 0.00 1.42; Ti -1.46 0.00 -1.66; C 0.91 2.02 0.84; C 0.91 -2.02 0.84; Ti 0.90 -2.12 -1.34; Ti 0.90 2.12 -1.34; Ti -1.30 2.16 0.88; Ti -1.30 -2.16 0.88; N -1.28 2.11 -1.38; N -1.28 -2.11 -1.38; N 0.87 0.00 3.17; Ti -1.32 0.00 3.03; N 3.28 0.00 0.78; Ti 3.07 0.00 -1.41"}, "path": {"about": "Energies here are r²SCAN's with the quicker settings, over form A, which is the lowest with the final ones. These hops can be repeated without end, and each round advances the guest by 2.14 Å along [1 0 0] on average.", "forms": {"A": {"energy, eV": 0.0, "form": "The guest lies off the sites, 1.82 Å from the nearest."}}, "hops": [{"from": "A", "to": "A", "in which": "the guest moves 2.14 Å", "top, eV": 1.5}]}, "run_times": ["r²SCAN relaxation of the perfect supercell, in our DFT code (128 atoms): 63 s on 16 vCPUs (AMD EPYC).", "r²SCAN single points at the full cutoff, on the fine mesh with a search for lower electronic states, and on the coarse mesh, in our DFT code (128 atoms): 909 s on 16 vCPUs (AMD EPYC).", "single points in PBEsol, RPBE, optB86b-vdW, in our DFT code (128 atoms): 143 s on 8 vCPUs (AMD EPYC).", "relaxations of a reference crystal or molecule in each functional, in our DFT code, 10 runs (2 to 8 atoms): 5 to 119 s each on 8 vCPUs (AMD EPYC).", "a search for forms and paths with the learned potential PET-OMat-S 1.0, which only proposes structures (129 atoms): 775 s on 8 vCPUs (AMD EPYC).", "a stretch of the search for the lowest path, which is many r²SCAN relaxations and elastic bands, in our DFT code (129 atoms): 105 s on one H100.", "r²SCAN single points at the full cutoff, on the fine mesh with a search for lower electronic states, and on the coarse mesh, in our DFT code, 3 runs (129 atoms): 39 to 43 s each on one H100.", "single points in PBEsol, RPBE, optB86b-vdW, in our DFT code (129 atoms): 21 s on one H100."]}